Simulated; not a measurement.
{"material": "P4mm PbTiO₃(100) on R-3 SbI₃(01-12)", "family": "junctions of semiconductors and insulators", "design": {"substrate": "SbI3", "film": "PbTiO3", "fit": 1}, "method": "One abrupt interface between two stoichiometric slabs in vacuum, at 0 K, with the film strained to the substrate. Indices are on the axes of each space group's standard setting. Each crystal was relaxed beforehand in r²SCAN+rVV10 in VASP. The learned potential PET-MAD ranked its faces and endings, and with D3 chose the arrangement, and but for magnetic metals and some other magnets set the film's thinning and inner displacements and each slab's far face, which DFT holds as they are. r²SCAN+rVV10 in our DFT code (PAW, 480 eV, dipole correction) relaxed up to 6 Å on each side of the interface, and the same atoms of each slab alone, for up to three pairs of endings. The values are those of the pair with the highest work of separation less the cost of its two cuts, which is the potential's less what the bare slabs gain in DFT. Band edges are those of the unstrained bulk crystals in HSE06, plus any spin–orbit shift from r²SCAN in VASP, lined up by the atoms' potentials in each slab's middle, and followed to the interface along any field there.", "check_against_measurements": {"summary": "The valence offsets were compared with published measurements on 103 pairs, whatever face was measured, and the conduction offsets on 40, many of them derived from measured gaps. They were 0.91 and 0.93 eV off (root mean square). Half of the valence offsets were within 0.38 eV, but 19 missed by over 1 eV, and the worst by 3.9 eV. Sorted afterwards, those with a face that is said to be made neutral by a partly filled plane, or with a warning of a field, did no better than predicting no change, and those with a gap of over 6 eV were about 1.2 eV off. The work and the dipole are unchecked. About a fifth of the library was added after this comparison: most of its magnets, ordered alloys and semimetals, every crystal of over 24 atoms, and those with Pr, Nd or a noble gas.", "properties": {"valence offset": {"bar": "missed, with a mean error in a change of 0.92 eV, against a bar of 0.35 and 1.76 for predicting no change", "least_change_taken_as_resolved": "0.95 eV"}, "conduction offset": {"bar": "missed, with a mean error in a change of 0.70 eV, against a bar of 0.35 and 1.42 for predicting no change", "least_change_taken_as_resolved": "0.95 eV"}}}, "known_limit": "Our DFT code often warns that a k-mesh, which is shifted off Γ, lacks the crystal's symmetry. For 107 bulk crystals with that warning, the HSE06 gaps were within 0.1 eV of VASP's. Its effect on the slabs is untested.", "warnings": ["Nothing tests how far the two crystals would react in time, or whether this interface could be grown. Other faces, endings or oxygen contents can give very different values."], "substrate": {"formula": "SbI3", "space_group": "R-3", "lattice_lengths_A": [7.431, 7.431, 20.74], "face": "(01-12)", "cells_in_the_ending": 1, "outer_planes_before_relaxing": "I₂, Sb at 0.9 Å, I₂ at 1.8 Å, Sb at 2.7 Å", "on_the_relaxed_bare_face": "each element's outermost atom lies at a depth of 0.0 Å for I and 1.0 Å for Sb", "hse06_gap_eV": 2.19, "r2scan_rvv10_gap_without_spin_orbit_coupling_eV": 2.27, "spin_orbit_coupling_included": true, "bare_ionisation_energy_eV": 6.18, "bare_electron_affinity_eV": 3.99}, "film": {"formula": "PbTiO3", "space_group": "P4mm", "lattice_lengths_A": [3.895, 3.895, 4.133], "face": "(100)", "cells_in_the_ending": 1, "outer_planes_before_relaxing": "TiO₂, PbO at 1.9 Å", "on_the_relaxed_bare_face": "each element's outermost atom lies at a depth of 0.0 Å for O, 0.3 Å for Ti and 2.0 Å for Pb", "note": "The lattice lengths are the unstrained crystal's, and the bare levels the strained film's.", "hse06_gap_eV": 2.86, "r2scan_rvv10_gap_without_spin_orbit_coupling_eV": 2.0, "spin_orbit_coupling_included": true, "bare_ionisation_energy_eV": 6.37, "bare_electron_affinity_eV": 3.51}, "fit": "4 cells of PbTiO₃(100) on 1 of SbI₃(01-12), with [010] along [2-1-10], in 60.5 Å² and 132 atoms; the film is strained by −1.6% and −4.6% in the plane and +3.1% along its normal", "values": {"valence_offset_eV": 0.17, "conduction_offset_eV": 0.84, "work_of_separation_J_per_m2": 0.27, "shortest_distance_across_A": 3.08, "interface_dipole_eV": 0.36, "alignment": "staggered (type II), with the lower conduction edge in SbI₃ and the higher valence edge in PbTiO₃"}, "standard_errors": {}, "definitions": {"valence_offset_eV": "The film's valence edge less the substrate's.", "conduction_offset_eV": "The film's conduction edge less the substrate's.", "work_of_separation_J_per_m2": "The energy to part the interface into two relaxed slabs, with the film still strained.", "shortest_distance_across_A": "The shortest distance between an atom of the substrate and one of the film.", "interface_dipole_eV": "How far joining raises the film's levels against the substrate's, from where a common vacuum level puts them."}, "search": ["the learned potential PET-MAD, with D3's dispersion, relaxed 32 placings of 2 pairs of endings, and has a work of separation of 0.28 J/m² for this one", "SbI₃ ends, before relaxing and in one cell of its face, in I₂, Sb at 0.9 Å, I₂ at 1.8 Å, Sb at 2.7 Å", "PbTiO₃ ends, before relaxing and in one cell of its face, in TiO₂, PbO at 1.9 Å"], "other_endings": ["in the same DFT with PbTiO₃ ending in PbO, TiO₂ at 1.9 Å, which ranks 0.02 J/m² behind: valence offset +0.76 eV, conduction offset +1.42 eV, dipole −0.36 eV and work of separation 0.23 J/m², with a bare ionisation energy of 5.06 eV for PbTiO₃ and O–I nearest across (its joined cell's furthest atom, of Sb, moved 0.37 Å)"], "bonding": "shortest distance across 3.08 Å (Ti–I, the film's atom first); contacts within 1.17 times their covalent radii and 0.7 Å of both atoms' shortest: Ti–I 3.3 per nm² at 3.08–3.20 Å", "structure": {"cell_A": [[7.431, 0.0, 0.0], [0.0, 8.137, 0.0], [0.0, 0.0, 53.76]], "symbols": "I I Sb I I Sb I I I I Sb I I Sb I I I I Sb I I Sb I I I I Sb I I Sb I I Pb O Ti O O Pb O Ti O O Pb O Ti O O Pb O Ti O O Pb O Ti O O Pb O Ti O O Pb O Ti O O Pb O Ti O O Pb O Ti O O Pb O Ti O O Pb O Ti O O Pb O Ti O O Pb O Ti O O Pb O Ti O O Pb O Ti O O Pb O Ti O O Pb O Ti O O Pb O Ti O O Pb O Ti O O Pb O Ti O O", "substrate_atoms": 32, "positions_from_the_learned_potential_A": [[2.57, 1.27, 6.5], [1.2, 5.22, 6.58], [0.17, 7.6, 7.52], [6.17, 2.47, 8.33], [5.01, 6.4, 8.37], [3.89, 1.03, 9.15], [2.51, 3.52, 10.14], [1.17, 7.47, 10.13], [6.19, 4.68, 11.99], [4.92, 0.53, 12.02], [3.72, 3.13, 12.9], [2.44, 5.78, 13.76], [1.28, 1.66, 13.84], [0.0, 4.31, 14.7], [6.23, 6.91, 15.58], [4.95, 2.76, 15.61], [2.48, 8.08, 17.46], [1.2, 3.92, 17.49], [0.0, 6.52, 18.37], [6.16, 1.04, 19.23], [4.99, 5.05, 19.31], [3.72, 7.71, 20.16], [2.51, 2.17, 21.05], [1.24, 6.15, 21.08], [6.43, 3.31, 23.03], [4.95, 7.34, 22.91], [3.61, 1.73, 23.79], [2.52, 4.47, 24.79], [1.37, 0.31, 24.82], [7.41, 3.17, 25.66], [6.11, 5.62, 26.29], [5.12, 1.27, 26.4], [0.45, 7.82, 47.26], [2.31, 5.2, 47.23], [2.31, 5.51, 45.34], [2.31, 7.29, 45.35], [0.45, 5.11, 45.3], [0.45, 7.67, 43.28], [2.31, 5.22, 43.29], [2.31, 5.51, 41.3], [2.31, 7.27, 41.3], [0.45, 5.14, 41.3], [0.45, 7.68, 39.3], [2.31, 5.22, 39.3], [2.31, 5.51, 37.29], [2.31, 7.27, 37.29], [0.45, 5.14, 37.29], [0.45, 7.68, 35.28], [2.31, 5.22, 35.28], [2.32, 5.5, 33.31], [2.32, 7.27, 33.3], [0.45, 5.18, 33.29], [0.44, 7.56, 31.34], [2.3, 5.29, 31.29], [2.3, 5.53, 29.45], [2.31, 7.31, 29.39], [0.48, 5.21, 29.15], [0.45, 3.76, 47.26], [2.31, 1.13, 47.23], [2.31, 1.44, 45.34], [2.31, 3.22, 45.35], [0.45, 1.04, 45.3], [0.45, 3.6, 43.28], [2.31, 1.15, 43.29], [2.31, 1.44, 41.3], [2.31, 3.2, 41.3], [0.45, 1.07, 41.3], [0.45, 3.61, 39.3], [2.31, 1.15, 39.3], [2.31, 1.44, 37.29], [2.31, 3.2, 37.29], [0.45, 1.07, 37.29], [0.45, 3.61, 35.28], [2.31, 1.15, 35.28], [2.31, 1.45, 33.31], [2.28, 3.21, 33.31], [0.45, 1.05, 33.35], [0.44, 3.55, 31.19], [2.16, 1.21, 31.31], [2.26, 1.41, 29.46], [2.31, 3.2, 29.39], [0.45, 1.18, 28.98], [4.17, 7.82, 47.26], [6.03, 5.2, 47.23], [6.03, 5.51, 45.34], [6.02, 7.29, 45.35], [4.17, 5.11, 45.3], [4.17, 7.67, 43.28], [6.02, 5.22, 43.29], [6.03, 5.51, 41.3], [6.03, 7.27, 41.3], [4.17, 5.14, 41.3], [4.17, 7.68, 39.3], [6.03, 5.22, 39.3], [6.03, 5.51, 37.29], [6.03, 7.27, 37.29], [4.17, 5.14, 37.29], [4.17, 7.68, 35.28], [6.03, 5.22, 35.28], [6.01, 5.49, 33.28], [6.01, 7.27, 33.28], [4.17, 5.14, 33.3], [4.19, 7.59, 31.13], [6.04, 5.28, 31.26], [6.05, 5.54, 29.35], [6.03, 7.31, 29.4], [4.16, 5.23, 29.21], [4.17, 3.76, 47.26], [6.03, 1.13, 47.23], [6.03, 1.44, 45.34], [6.02, 3.22, 45.35], [4.17, 1.04, 45.3], [4.17, 3.6, 43.28], [6.02, 1.15, 43.29], [6.03, 1.44, 41.3], [6.03, 3.2, 41.3], [4.17, 1.07, 41.3], [4.17, 3.61, 39.3], [6.03, 1.15, 39.3], [6.03, 1.44, 37.29], [6.03, 3.2, 37.29], [4.17, 1.07, 37.29], [4.17, 3.61, 35.28], [6.03, 1.15, 35.28], [6.03, 1.45, 33.3], [6.06, 3.22, 33.29], [4.17, 1.12, 33.24], [4.19, 3.5, 31.02], [6.15, 1.2, 31.28], [6.08, 1.42, 29.4], [6.03, 3.2, 29.38], [4.15, 1.15, 29.39]], "relaxed_positions_A": [[2.57, 1.27, 6.5], [1.2, 5.22, 6.58], [0.17, 7.6, 7.52], [6.17, 2.47, 8.33], [5.01, 6.4, 8.37], [3.89, 1.03, 9.15], [2.51, 3.52, 10.14], [1.17, 7.47, 10.13], [6.19, 4.68, 11.99], [4.92, 0.53, 12.02], [3.72, 3.13, 12.9], [2.44, 5.78, 13.76], [1.28, 1.66, 13.84], [0.0, 4.31, 14.7], [6.23, 6.91, 15.58], [4.95, 2.76, 15.61], [2.48, 8.08, 17.46], [1.2, 3.92, 17.49], [0.0, 6.52, 18.37], [6.16, 1.04, 19.23], [4.99, 5.05, 19.31], [3.72, 7.71, 20.16], [2.51, 2.17, 21.05], [1.24, 6.15, 21.08], [6.48, 3.24, 23.14], [4.92, 7.3, 22.9], [3.61, 1.7, 23.85], [2.52, 4.4, 24.9], [1.41, 0.26, 24.9], [7.38, 3.15, 25.81], [6.13, 5.62, 26.3], [5.06, 1.24, 26.41], [0.45, 7.83, 47.26], [2.31, 5.2, 47.24], [2.31, 5.51, 45.35], [2.31, 7.29, 45.36], [0.45, 5.11, 45.31], [0.45, 7.67, 43.28], [2.3, 5.22, 43.3], [2.31, 5.51, 41.31], [2.31, 7.27, 41.31], [0.45, 5.14, 41.31], [0.45, 7.68, 39.3], [2.31, 5.22, 39.3], [2.31, 5.51, 37.29], [2.31, 7.27, 37.3], [0.45, 5.14, 37.29], [0.45, 7.68, 35.29], [2.31, 5.22, 35.29], [2.32, 5.49, 33.32], [2.32, 7.27, 33.29], [0.45, 5.2, 33.28], [0.44, 7.52, 31.38], [2.3, 5.3, 31.28], [2.3, 5.54, 29.44], [2.3, 7.31, 29.39], [0.47, 5.2, 29.13], [0.45, 3.76, 47.26], [2.31, 1.14, 47.24], [2.31, 1.44, 45.35], [2.31, 3.22, 45.36], [0.45, 1.04, 45.31], [0.45, 3.61, 43.28], [2.3, 1.15, 43.3], [2.31, 1.44, 41.31], [2.31, 3.2, 41.31], [0.45, 1.07, 41.31], [0.45, 3.61, 39.3], [2.31, 1.15, 39.3], [2.31, 1.44, 37.29], [2.31, 3.2, 37.3], [0.45, 1.07, 37.29], [0.45, 3.61, 35.29], [2.31, 1.15, 35.29], [2.3, 1.46, 33.32], [2.27, 3.22, 33.31], [0.45, 1.06, 33.35], [0.44, 3.54, 31.17], [2.14, 1.21, 31.3], [2.25, 1.39, 29.45], [2.3, 3.19, 29.39], [0.45, 1.18, 28.92], [4.17, 7.83, 47.26], [6.02, 5.2, 47.24], [6.02, 5.51, 45.35], [6.02, 7.29, 45.36], [4.16, 5.11, 45.31], [4.17, 7.67, 43.28], [6.02, 5.22, 43.3], [6.02, 5.51, 41.31], [6.02, 7.27, 41.31], [4.17, 5.14, 41.31], [4.16, 7.68, 39.3], [6.02, 5.22, 39.3], [6.02, 5.51, 37.29], [6.02, 7.27, 37.3], [4.17, 5.14, 37.29], [4.16, 7.68, 35.29], [6.02, 5.22, 35.29], [6.01, 5.48, 33.3], [6.01, 7.27, 33.28], [4.17, 5.14, 33.3], [4.17, 7.58, 31.15], [6.04, 5.28, 31.25], [6.05, 5.54, 29.37], [6.03, 7.31, 29.39], [4.16, 5.22, 29.18], [4.17, 3.76, 47.26], [6.02, 1.14, 47.24], [6.02, 1.44, 45.35], [6.02, 3.22, 45.36], [4.16, 1.04, 45.31], [4.17, 3.61, 43.28], [6.02, 1.15, 43.3], [6.02, 1.44, 41.31], [6.02, 3.2, 41.31], [4.17, 1.07, 41.31], [4.16, 3.61, 39.3], [6.02, 1.15, 39.3], [6.02, 1.44, 37.29], [6.02, 3.2, 37.3], [4.17, 1.07, 37.29], [4.16, 3.61, 35.29], [6.02, 1.15, 35.29], [6.03, 1.46, 33.32], [6.06, 3.22, 33.3], [4.16, 1.13, 33.22], [4.18, 3.47, 31.0], [6.18, 1.21, 31.29], [6.09, 1.39, 29.43], [6.03, 3.19, 29.37], [4.15, 1.16, 29.4]], "largest_force_eV_per_A": 0.02}, "notes_on_the_results": {"warnings": ["In the slab of PbTiO₃, the elements' potentials have shifted from the bulk's by amounts that differ by 0.33 eV, and their mean places its edges."]}, "run_times": ["structure search with the learned potential PET-MAD and D3 (132 atoms): 325 s on 16 vCPUs (AMD EPYC).", "r²SCAN+rVV10 potentials and edges of a bulk crystal in our DFT code, 2 runs (5 to 8 atoms): 4 to 7 s each on 16 vCPUs (AMD EPYC).", "HSE06 band edges of a bulk crystal in our DFT code, 2 runs (5 to 8 atoms): 10 to 41 s each on 16 vCPUs (AMD EPYC, Intel Xeon).", "r²SCAN+rVV10 relaxation of a slab in our DFT code, 5 runs (32 to 132 atoms): 30 to 544 s each on 16 vCPUs (AMD EPYC, Intel Xeon).", "r²SCAN+rVV10 single point of a slab in our DFT code, 5 runs (32 to 132 atoms): 30 to 998 s each on 16 vCPUs (AMD EPYC, Intel Xeon)."]}